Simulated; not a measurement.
{"reaction": "RuO4 + Si(OOH)(OSiH3)3 → RuO3(OOSi(OSiH3)3)(OH)", "site": "Si(OOH)(OSiH3)3 stands for a hydroperoxide. The surface is silica.", "what": "Addition across Ru=O. It breaks H–O, and makes Ru–O and H–O.", "about": "In area-selective deposition, unwanted growth often starts at a few sites or flaws of the surface that should stay bare. This is one first reaction at such a site, of a precursor, a fragment of one, an inhibitor, a co-reactant or a by-product. The second reactant is a small molecule that stands for one site of a surface, and its other groups only cap the bonds that would go on into the solid. It's free in the gas, so it lacks the solid's stiffness, crowding and neighbouring sites, and a cap that bends round and binds can set a value or a trend. Each molecule is taken as a monomer, though some dimerise, as many of Al's do. The entropies and rates are those of two free molecules, so they don't give a chance of sticking to a surface. The reaction was listed by rule, so the same pair may react faster in another way, and its molecules may never have been made. A complex may be held by a cap, and needn't be the lowest. Formulas show which atoms were joined at the start, and no multiple bonds.", "method": {"program": "PySCF 2.15.1, in Gaussian basis sets with density fitting. Elements beyond Kr have scalar-relativistic core potentials, and lighter ones no relativity.", "search": "The learned potential OrbMol-v2 searched each molecule's shapes, conformers and spins. It sought the path from random guesses with the bonds half made, and by drawing the free molecules together, and followed each saddle down on both sides. Isomers of one complex are taken to interconvert freely.", "structures": "The lowest few forms of each molecule and the lowest path's saddles were relaxed in ωB97X-D3(BJ), in def2-TZVP with def2-SVP on C and H. So were that path's intermediates, and the reactants' complex and the deepest one where the potential binds them by over 34 kJ/mol, in one whole spin. That functional also gave the harmonic vibrations (by finite differences), the dipoles, the Mayer bond orders and the Hirshfeld charges, whose free atoms are spherical, spin-restricted Hartree–Fock ones.", "energies": "Single points on those structures in def2-TZVPD, with no counterpoise correction. ωB97M-V is the main method, and each molecule has the spin that is lowest in it. Open shells are unrestricted, and so is a singlet saddle, pair's complex or molecule with a partly filled d shell, where ωB97X-D3(BJ) finds that lower. Those states were tested for stability only in that functional, from which the others start. The d⁰ molecules of Cr, Ru and Os were tested too, unless a doubt says otherwise, but are taken as open shells only where all four functionals prefer that by 8 kJ/mol or more, since exact exchange favours it. Other singlet molecules are restricted and untested. r²SCAN has no exact exchange, and usually puts barriers too low. Spin–orbit coupling is left out, but for the levels of free O, OH and halogen atoms, which are from separate first-order PBE0 runs in our DFT code.", "thermal_terms": "Ideal gases at 1 bar, of rigid rotors with unscaled harmonic vibrations, each in one conformer. The entropy of modes under about 100 cm⁻¹ is damped by Grimme's formula. All the methods share these terms.", "rates": "Transition-state theory from the free reactants over each saddle, with Eckart's tunnelling. That is in series with their meeting, as hard spheres 5 Å across, and with the products' parting, by detailed balance with such a meeting (or for a single product, with its falling apart at kT/h). They're forward rates, in the limit of high pressure, with any complex in a steady state. An error of 10 kJ/mol changes one eightfold at 300 °C. The shared entropies' error can be tenfold too, and isn't in the spread."}, "known_errors": ["Against measurements on small molecules, ωB97M-V missed three of our five marks. Its reaction enthalpies are off by 7 kJ/mol on average (8%) in 27 cases with no transition metal, which passed, and by 20 (24%) in 14 with one, which missed. Its 16 rates of abstraction are off threefold on average, which passed. Its 12 other rates are off twentyfold, and their changes between like cases by 106%, which missed. The worst are its only two of transition metals: Ti(NMe2)4 with NH3 is ten million times too slow, for no known reason, and Fe(CO)4 with H2, which changes spin, 20,000 times too fast. Its 20 activation energies are off by 7 kJ/mol (42%), which missed. In that order CCSD(T), which lacks that Ti case, is off by 6%, 16%, elevenfold, eightfold and 21%. Four more cases have no calculated rate. Nearly all the rates are of silanes and germanes, and none is of Mo, W, Ru, Rh or Ir, nor of an exchange between centres, a silylation, an addition to an oxo or a transfer of O.", "In 47 random cases with a rate, most of them small, a separate search from other random starts gave one over ten times higher in 1 (2%), by 300,000 times, and over ten times lower in 2.", "DFT refines only the potential's lowest saddle for a stage, unless that fails. ", "No site's model was checked against a measurement on a surface. So a small difference between two sites may be chance."], "molecules": {"RuO4": {"spin": "singlet", "charges_e": ["Ru +1.07"], "dipole_D": 0.0, "symmetry_number": 12}, "Si(OOH)(OSiH3)3": {"spin": "singlet", "reacting_bonds": ["H–O 0.97 Å, order 0.96"], "dipole_D": 1.13, "symmetry_number": 1}, "RuO3(OOSi(OSiH3)3)(OH)": {"spin": "singlet", "reacting_bonds": ["Ru–O 2.03 Å, order 0.70", "H–O 0.99 Å, order 0.89"], "charges_e": ["Ru +1.03"], "dipole_D": 1.53, "symmetry_number": 1}}, "the_parted_bond_in_the_product": "H–O 2.14 Å, order 0.00", "reaction_enthalpy_at_298_K_kJ_mol": {"ωB97M-V": 74.1, "PW6B95-D3(BJ)": 60.0, "PBE0-D3(BJ)": 60.4, "r²SCAN-D4": 38.2, "range": "35.9 kJ/mol, 62% of their mean size", "signs": "agree"}, "of_which_zero_point_kJ_mol": 5.8, "reaction_entropy_at_298_K_J_mol_K": -188.6, "ωB97M-V_reaction_free_energy_at_1_bar_kJ_mol": {"100 °C": 145.1, "200 °C": 164.7, "300 °C": 184.2, "400 °C": 203.5}, "paths": [{"whole_spin": "singlet", "tries": 176, "path": "The lowest found. A lower one may exist.", "stages": [{"saddle_between": "the reactants' complex and the product, by descents on the potential, whose saddle is like this one", "imaginary_mode_cm-1": "990i", "enthalpy_over_the_free_reactants_at_298_K_kJ_mol": {"ωB97M-V": 99.9, "PW6B95-D3(BJ)": 89.2, "PBE0-D3(BJ)": 85.0, "r²SCAN-D4": 63.1, "range": "36.8 kJ/mol, 44% of their mean size", "signs": "agree"}, "of_which_zero_point_kJ_mol": -5.9, "entropy_at_298_K_J_mol_K": -183.2, "parting": ["H–O 1.35 Å, order 0.30"], "forming": ["Ru–O 2.27 Å, order 0.47", "H–O 1.11 Å, order 0.65"], "charge_on_the_first_reactants_atoms_e": 0.14, "structure_Å": "Ru 0.00 0.00 0.00; O -0.56 -0.92 -1.24; O -1.22 0.50 0.98; O 0.98 -0.99 0.89; O 1.26 1.23 -0.34; O -0.74 1.69 -1.32; H 0.56 1.81 -0.98; O -0.82 1.35 -2.69; Si -2.45 1.45 -3.03; O -2.56 1.21 -4.62; Si -2.41 2.13 -5.98; H -1.70 3.39 -5.66; H -1.65 1.35 -6.98; H -3.76 2.45 -6.51; O -3.26 0.29 -2.25; Si -4.06 -0.02 -0.86; H -5.42 -0.51 -1.18; H -4.15 1.21 -0.03; H -3.33 -1.07 -0.11; O -3.01 2.91 -2.61; Si -2.58 4.12 -1.58; H -1.20 4.58 -1.86; H -3.52 5.24 -1.83; H -2.70 3.68 -0.17"}]}], "rates": {"°C": [100, 200, 300, 400], "log10_rate_constant_cm3_per_molecule_and_s": {"ωB97M-V": [-29.8, -26.8, -24.9, -23.5], "PW6B95-D3(BJ)": [-28.3, -25.6, -23.9, -22.6], "PBE0-D3(BJ)": [-27.7, -25.2, -23.5, -22.3], "r²SCAN-D4": [-24.6, -22.8, -21.5, -20.6], "range": [5.2, 4.0, 3.4, 2.9]}, "ωB97M-V_log10_chance_per_collision": [-20.1, -17.2, -15.3, -14.0], "ωB97M-V_limited_at_300_°C_by": "a saddle", "ωB97M-V_tunnelling_factor_at_the_highest_saddle": [1.9, 1.5, 1.3, 1.2]}, "doubts": ["Some of these results are doubtful; see the notes after them."], "notes_on_the_results": {"doubts": ["In ωB97X-D3(BJ) RuO3(OOSi(OSiH3)3)(OH) has a singlet form at least 102 kJ/mol lower, in which a new O–O bond has formed, so it may not last.", "RuO3(OOSi(OSiH3)3)(OH) also has a triplet, whose energy over the closed shell in kJ/mol is -17 in ωB97M-V, +3 in PW6B95-D3(BJ), +4 in PBE0-D3(BJ), +51 in r²SCAN-D4. Exact exchange favours such states, and the functionals don't all clearly prefer it, so every method's values are for the closed shell."]}, "run_times": ["search over shapes, conformers and spins, with the learned potential OrbMol-v2, 3 runs (5 to 24 atoms): 20 to 362 s each on 4 vCPUs (AMD EPYC, Intel Xeon).", "ωB97X-D3(BJ) relaxations and vibrations, and single points in four functionals, in PySCF, 2 runs (5 atoms): 175 to 1,691 s each on 8 vCPUs (AMD EPYC).", "ωB97X-D3(BJ) relaxations and vibrations, and single points in four functionals, in PySCF (19 atoms): 965 s on 16 vCPUs (AMD EPYC).", "ωB97X-D3(BJ) relaxations and vibrations, and single points in four functionals, in PySCF, 3 runs (24 atoms): 8,934 to 12,356 s each on 32 vCPUs (Intel Xeon).", "search for a reaction's path, with the learned potential OrbMol-v2, 2 runs (24 atoms): 679 to 887 s each on 16 vCPUs (AMD EPYC).", "ωB97X-D3(BJ) saddle search and vibrations, and single points in four functionals, in PySCF (24 atoms): 3,039 s on 32 vCPUs (AMD EPYC)."]}